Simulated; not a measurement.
{"formula": "AgSnP14", "space_group": "Pnma", "property": "Bader charges", "method": {"name": "r²SCAN, with Bader's analysis of the density", "program": "our DFT code", "known_error": "In our tests on over 100 crystals, our DFT code's and VASP's mean charges of an element differed by 0.01 e in the median, and by about 0.3 e at most, in perchlorates, where our DFT code's match a calculation with all the electrons."}, "notes": ["Sites are numbered by element in the order of the structure's list, and are given only where an element's atoms differ by 0.05 e or more.", "A Bader charge is not an oxidation state: in a salt it's usually smaller, and in an alloy it also counts how the atoms share the space.", "Our own script averages the atoms' charges, and gives any maximum of the density on a bond between two like atoms of a non-metal or metalloid to those atoms.", "Electrons between the atoms, as in an electride, count as an atom's unless the density has a maximum there.", "The values leave out spin–orbit coupling."], "structure": {"cell": {"a": 13.189, "b": 9.788, "c": 10.883}, "sites": [["Ag", "4c", 0.1789, 0.25, -0.0018], ["Sn", "4c", 0.3407, 0.25, 0.3811], ["P", "4c", 0.0365, 0.25, 0.162], ["P", "4c", 0.0818, 0.25, 0.5975], ["P", "4c", 0.3294, 0.25, 0.1398], ["P", "4c", 0.4459, 0.25, 0.7787], ["P", "8d", 0.0256, 0.5766, 0.1539], ["P", "8d", 0.0654, 0.0817, 0.2902], ["P", "8d", 0.0734, 0.5803, 0.5827], ["P", "8d", 0.1401, 0.0538, 0.8577], ["P", "8d", 0.1755, 0.0772, 0.6619]], "relaxed_in": "r²SCAN", "starting_structure": "a guess, made by putting other elements into another crystal's structure, and relaxing or resizing it with learned potentials"}, "values": {"mean_charges_e": {"Ag": 0.25, "Sn": 0.8, "P": -0.07}, "charges_of_unlike_sites_e": {"P1": -0.29, "P2": -0.04, "P3": -0.28, "P4": -0.02, "P5": -0.03, "P6": -0.01, "P7": 0.0, "P8": -0.16, "P9": -0.01}, "mean_basin_volumes_Å3": {"Ag": 22.4, "Sn": 28.6, "P": 21.4}}, "ground_state": {"method": "r²SCAN", "program": "our DFT code", "energy_above_hull_meV_per_atom": 19, "magnetic_order": "none"}, "notes_on_the_results": {"notes": ["The remaining notes are on the crystal's structure and ground state.", "The ground state's Fermi level lies about 0.3 eV below a gap of about 1.3 eV, with 4 holes between them for every 64 atoms."]}, "run_times": {"this_property": ["Our DFT code, r²SCAN single point with Bader charges (64 atoms, 72 k-points): 56 s on 16 vCPUs (AMD EPYC)."]}}